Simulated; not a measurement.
{"series": "Pairs of N on a site of O with a defect on a site of O in zircon-type HfSiO4, at the charge +1", "what_changes": "the partner", "about": "These values are gathered from the members' own records, and the series may have further members that aren't given here. A pair of members is compared in the methods that have both. The methods disagree on it if two put it in opposite orders, each by more than any stated margin, and it's otherwise too close to tell if one is within that margin. Signs are counted likewise. A percentage is null where the mean size is within the margin. Agreement between methods doesn't show that they're right.", "quantities": [{"quantity": "the relaxation volume with the Fermi level tied to the conduction band's edge, in Å³", "methods_and_checks": ["Plane-wave PAW DFT, from supercells' stresses, with each method on its own lattice. Against measurements, and as a share of their mean size, HSE06 missed the volumes of 12 dopants in Si, Ge, GaAs and diamond by 20% on average, the pressure shifts of 16 levels in Si, Ge, GaAs and InP by 19%, and the traceless dipoles of 6 defects in Si and diamond by 26%, with every clear sign right. Most of those levels' shifts are largely the band's own. No other host was checked, and so no oxide or nitride."], "members": [{"member": "F on a site of O", "HSE06": 7.8, "DD-r²SCAN": 7.6, "r²SCAN": 7.6}, {"member": "a vacancy of O", "HSE06": 6.6, "DD-r²SCAN": 6.3, "r²SCAN": 6.3}], "agreement": {"margin": 0.7, "all methods": {"on_each_member's_sign": {"agree": 2, "disagree": 0}, "on_each_pair's_order": {"agree": 1, "disagree": 0}}, "DD-r²SCAN against HSE06": {"on_each_member's_sign": {"agree": 2, "disagree": 0}, "on_each_pair's_order": {"agree": 1, "disagree": 0}, "mean_difference": -0.25, "mean_absolute_difference_as_percent_of_the_mean_size": 3.5, "mean_absolute_difference_in_changes_between_members_as_percent_of_their_mean_size": 8.3}, "r²SCAN against HSE06": {"on_each_member's_sign": {"agree": 2, "disagree": 0}, "on_each_pair's_order": {"agree": 1, "disagree": 0}, "mean_difference": -0.25, "mean_absolute_difference_as_percent_of_the_mean_size": 3.5, "mean_absolute_difference_in_changes_between_members_as_percent_of_their_mean_size": 8.3}}}]}